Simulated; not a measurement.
{"property": "nucleation of a metal on a surface: a small cluster, flat against heaped", "metal": "Pd", "atoms": 4, "substrate": "β-Si₃N₄(10-10) with 4.5 NH₂ and 4.5 NH per nm²", "series": ["Pd clusters on β-Si₃N₄(10-10) with 4.5 NH₂ and 4.5 NH per nm², by the number of atoms", "Clusters of 4 atoms on β-Si₃N₄(10-10) with 4.5 NH₂ and 4.5 NH per nm², by the metal", "Clusters of 4 Pd atoms, by the substrate"], "slab": "The slab was cut from the bulk crystal, with six planes of Si. Its lowest layers are held at the bulk's places, and their cut bonds are capped with H. Its top was annealed with the learned potential PET-MAD-S 1.6, and r²SCAN+rVV10 then chose among several forms. Its cell has 120 atoms.", "method": "Plane-wave PAW DFT, with a dipole correction, a 2×2 k-mesh and 0.03 eV of Gaussian smearing, from which the energies are extrapolated to none. r²SCAN+rVV10 (cutoff 510 eV) chose the structures. PBEsol (510 eV) and rev-vdW-DF2 (510 eV) relaxed those again wherever they give a value, with no wider search. All are on r²SCAN+rVV10's lattice. HSE06+D3(BJ) (510 eV) gives single points on r²SCAN+rVV10's structures. In the DFT code each final energy had a search for lower electronic states with collinear spins, which doesn't try every magnetic order. There is no spin–orbit, zero-point or thermal term, and no vibrations were calculated. The free atom is in each method's lowest state, which needn't be the real atom's.", "search": "The learned potentials PET-MAD-S v1.6.0 and PET-OMat-S v1.0.0 (with D3) and a third one relaxed 522 random, grown and altered starts, some of them as deep as the lone adatom, and any that split or came within 4.3 Å of its periodic image was dropped. r²SCAN+rVV10 at 450 eV on a 1×1 k-mesh shifted off Γ began to relax 37 of their low structures, and went on with 13, of which 4 had the full settings. A potential also chose some of the relaxations' steps, but every structure here ends on DFT's own forces (at most 0.06 eV/Å, or 0.08 in the other relaxed methods).", "definitions": "A cluster is heaped if an atom sits on top of others, or stands over 1.2 Å above one and clearly further from the slab, so an upright one counts. Any other is called flat, and can be tilted, puckered or even three-dimensional. Either may be a saddle. One under which a bond of the slab has parted counts apart, as reacted. Reactions, alloying and defects weren't searched for. But for their difference, the energies are of the lower of flat and heaped, and a positive binding is a gain.", "known_errors": "This method missed our own marks against measurements. In r²SCAN+rVV10, dimers' binding on metals had a median error of 47% (0.09 eV; always guessing the measured median gives 34%), too strong in 6 of 14, with the right sign in 10 of 11 changes over 0.1 eV. Lone atoms' binding, nearly all on metals, had a median error of 26% (0.53 eV; always guessing the measured median gives 15%), too strong in 21 of 26, with the right sign in 48 of 62 changes over 0.1 eV. Whether the flat cluster of six is the lower gave the observed wetting in 50 of 59 pairs, and wrongly said 'wets' in 9 and 'does not wet' in 0, while guessing that metals alone are wetted gets 50. No nitride, silica or passivated face was among these. A search of twice the effort from another seed, on 25 random pairs of this sort, ended over 0.1 eV lower for 8 of 129 structures and as much higher for 1 (by at most 1.2 eV, or 11% of that one's binding against free atoms). It found 6 forms that the first hadn't, and missed 3. With a denser mesh (and a metal one layer thicker) or a wider sheet, the binding per atom of 12 clusters of four against free atoms moved by at most 0.09 eV (2%). Heaped less flat moved by at most 0.11 eV (10% of its mean size), but for one case whose new search missed the lowest heap, by 2.0 eV.", "doubts": ["Bulk Pd is magnetic in r²SCAN+rVV10, which the real metal isn't.", "Some of these results are doubtful; see the notes after them."], "note": "Its flat form's atoms differ in height by 1.0 Å, so that form isn't a level layer.", "energies_eV": {"heaped less flat, for the whole cluster (positive if flat is lower)": {"r²SCAN+rVV10": -0.21, "PBEsol": -0.13, "rev-vdW-DF2": -0.07, "HSE06+D3(BJ)": -0.25}, "binding per atom, against lone adatoms": {"r²SCAN+rVV10": 0.81, "PBEsol": 0.59, "rev-vdW-DF2": 0.71, "HSE06+D3(BJ)": 0.57}, "binding of the last atom, against a lone adatom": {"r²SCAN+rVV10": 1.67, "PBEsol": 1.27, "rev-vdW-DF2": 1.34}, "energy per atom over the bulk metal": {"r²SCAN+rVV10": 1.75, "PBEsol": 1.78, "rev-vdW-DF2": 1.64}, "binding per atom, against free atoms": {"r²SCAN+rVV10": 2.69, "PBEsol": 2.67, "rev-vdW-DF2": 2.39, "HSE06+D3(BJ)": 2.16}, "binding against two clusters, of 2 and 2 atoms": {"r²SCAN+rVV10": 2.22, "PBEsol": 1.71, "rev-vdW-DF2": 1.94, "HSE06+D3(BJ)": 1.73}}, "agreement_on_the_sign": {"heaped less flat, for the whole cluster (positive if flat is lower)": "all 4 methods agree", "binding per atom, against lone adatoms": "all 4 methods agree"}, "structures_in_r²SCAN+rVV10": {"surface_cell_ang": [[11.56, 0.0], [-1.57, 11.45]], "flat": {"shape": "three-dimensional", "raised_atoms": 0, "distances_between_neighbours_ang": [2.49, 2.5, 2.54, 2.57, 2.57], "each_atom's_nearest_in_the_slab_ang": ["H 2.66, H 3.03", "N 2.17", "H 3.04, H 3.31, H 3.43, H 3.45", "N 2.17, N 2.21"], "heights_over_the_clean_slab's_highest_atom_but_H_ang": [1.34, 0.56, 1.53, 0.51], "largest_move_of_a_slab_atom_but_H_ang": 0.31, "bader_charge_e": -0.28, "atoms'_Hirshfeld_moments_muB": [0.6, 0.4, 0.5, 0.4], "moment_of_the_cell_muB": 2.0, "highest_filled_and_lowest_empty_level_on_the_mesh_from_the_vacuum_eV": [-3.77, -3.21], "binding_within_the_cluster_lifted_off_and_frozen_eV": 6.99, "binding_of_that_frozen_cluster_to_the_slab_eV": 3.56, "distance_to_its_periodic_image_ang": 8.4, "atoms_from_its_middle_ang": ["Pd 0.68 -1.15 0.35", "Pd -1.76 -0.95 -0.42", "Pd -0.60 1.04 0.55", "Pd 1.69 1.06 -0.48"], "nearest_slab_atoms_ang": ["N 1.85 3.17 -0.96", "N -3.13 -2.55 -0.96", "N 3.84 1.12 -0.97", "H -1.66 0.78 -2.29", "H 0.16 -0.82 -2.24", "H -4.03 -2.34 -0.55", "H -2.75 -3.42 -0.60", "H 4.23 1.90 -0.45", "H 1.04 3.67 -0.60", "H 2.68 3.58 -0.55", "H 4.33 0.29 -0.65", "H -0.69 -3.73 -0.48", "Si -3.11 -2.51 -2.71", "Si 1.87 3.21 -2.72", "N 0.82 2.03 -3.40", "Si 4.04 1.27 -2.72", "H -4.99 -0.44 -0.31", "H 2.12 -2.50 -2.32", "N -3.70 -0.96 -3.17", "N 3.02 0.09 -3.42", "N -1.50 -2.88 -3.19"]}, "heaped": {"shape": "three-dimensional", "raised_atoms": 1, "distances_between_neighbours_ang": [2.52, 2.52, 2.52, 2.69, 2.73, 2.86], "each_atom's_nearest_in_the_slab_ang": ["H 2.29, N 2.30, H 2.58", "H 2.98", "N 2.29, H 2.34, H 2.42", "H 2.17, N 2.40"], "heights_over_the_clean_slab's_highest_atom_but_H_ang": [0.63, 2.1, 0.18, -0.11], "largest_move_of_a_slab_atom_but_H_ang": 0.53, "bader_charge_e": -0.15, "atoms'_Hirshfeld_moments_muB": [0.5, 0.6, 0.4, 0.4], "moment_of_the_cell_muB": 2.0, "highest_filled_and_lowest_empty_level_on_the_mesh_from_the_vacuum_eV": [-3.7, -3.06], "binding_within_the_cluster_lifted_off_and_frozen_eV": 7.41, "binding_of_that_frozen_cluster_to_the_slab_eV": 3.34, "distance_to_its_periodic_image_ang": 8.8, "atoms_from_its_middle_ang": ["Pd -1.53 -0.53 -0.07", "Pd 0.44 0.00 1.40", "Pd 0.10 1.61 -0.52", "Pd 0.99 -1.08 -0.81"], "nearest_slab_atoms_ang": ["H -0.47 -0.06 -2.04", "N 1.11 3.65 -0.67", "N -3.47 -1.62 -0.67", "N 1.92 -1.95 -2.85", "H 2.49 1.32 -0.32", "H -3.17 -2.51 -0.28", "H 2.56 -2.59 -2.37", "H -1.12 -3.18 -0.19", "H 1.98 3.59 -0.16", "H 0.48 4.34 -0.25", "H -2.23 1.49 -2.03", "N -0.29 -0.02 -3.07", "N 0.21 2.76 -3.11", "H -4.33 -1.30 -0.23", "Si 0.76 1.18 -3.60", "Si 1.28 3.92 -2.40", "N 3.35 1.70 -0.73", "N -1.74 -3.79 -0.72", "N 2.40 0.86 -3.16", "N -2.09 -2.16 -2.96", "Si -3.67 -1.75 -2.40"]}}, "states_in_HSE06+D3(BJ)": {"flat": {"moment_of_the_cell_muB": 2.0, "highest_filled_and_lowest_empty_level_on_the_mesh_from_the_vacuum_eV": [-4.21, -2.59]}, "heaped": {"moment_of_the_cell_muB": 2.0, "highest_filled_and_lowest_empty_level_on_the_mesh_from_the_vacuum_eV": [-4.31, -2.46]}, "clean slab": {"band_edges_from_the_vacuum_on_a_2x2_mesh_through_Gamma_eV": [-5.44, -0.76]}, "D3's_part_of_heaped_less_flat_which_can_jump_with_coordination_eV": -0.21}, "lone_adatom": {"binding_against_the_free_atom_eV": {"r²SCAN+rVV10": 1.88, "PBEsol": 2.08, "rev-vdW-DF2": 1.67, "HSE06+D3(BJ)": 1.59}, "in_r²SCAN+rVV10": {"each_atom's_nearest_in_the_slab_ang": ["H 2.08, N 2.22, N 2.25"], "heights_over_the_clean_slab's_highest_atom_but_H_ang": [-0.49], "largest_move_of_a_slab_atom_but_H_ang": 0.54, "bader_charge_e": -0.09, "atoms'_Hirshfeld_moments_muB": [0.0], "moment_of_the_cell_muB": 0.0, "highest_filled_and_lowest_empty_level_on_the_mesh_from_the_vacuum_eV": [-3.41, -1.18]}}, "free_atom's_unpaired_electrons": {"r²SCAN+rVV10": 0.0, "PBEsol": 0.0, "rev-vdW-DF2": 0.0, "HSE06+D3(BJ)": 0.0}, "bulk_metal_cohesive_energy_eV": {"r²SCAN+rVV10": 4.44, "PBEsol": 4.44, "rev-vdW-DF2": 4.02}, "clean_slab_in_r²SCAN+rVV10": {"band_edges_from_the_vacuum_on_a_2x2_mesh_through_Gamma_eV": [-4.8, -0.71]}, "other_runs": "Those of the lone adatom, the clean slab and the other references are in this pair's record of two atoms, and each smaller cluster's in its own.", "notes_on_the_results": {"doubts": ["Under the lone adatom, a slab atom over 4.5 Å away moved by 1.4 Å, so its energy may include a change of the surface itself.", "Under the heaped cluster of 3, a slab atom over 4.5 Å away moved by 1.3 Å, so its energy may include a change of the surface itself."]}, "run_times": ["relaxations with a learned potential, and not DFT, 5 runs (124 atoms): 1 to 43 s each on one shared H100.", "search for a cluster's structures on the learned potential PET-MAD-S v1.6.0 (124 atoms): 1,295 s on 8 vCPUs (AMD EPYC).", "search for a cluster's structures on the learned potential PET-OMat-S v1.0.0 (124 atoms): 1,050 s on 8 vCPUs (AMD EPYC).", "r²SCAN+rVV10 points of a first look at a cluster, in the DFT code, 11 runs (124 atoms): 11 to 18 s each on one H100.", "r²SCAN+rVV10 points of a first look at a cluster (first steps chosen on PET-OMat-S v1.0.0, corrected to them), in the DFT code, 13 runs (124 atoms): 19 to 32 s each on one H100.", "r²SCAN+rVV10 points of a first look at a cluster (first steps chosen on PET-MAD-S v1.6.0, corrected to them), in the DFT code, 13 runs (124 atoms): 21 to 46 s each on one H100.", "r²SCAN+rVV10 points that relax a cluster, in the DFT code, 5 runs (124 atoms): 10 to 17 s each on one H100.", "r²SCAN+rVV10 points that relax a cluster (first steps chosen on PET-MAD-S v1.6.0, corrected to them), in the DFT code, 5 runs (124 atoms): 16 to 36 s each on one H100.", "r²SCAN+rVV10 points that relax a cluster (first steps chosen on PET-OMat-S v1.0.0, corrected to them), in the DFT code, 3 runs (124 atoms): 22 to 35 s each on one H100.", "r²SCAN+rVV10 points that relax a cluster, with the search for lower states, in the DFT code, 4 runs (124 atoms): 29 to 41 s each on one H100.", "search for a cluster's structures at the lone adatom's depth, on the learned potential PET-MAD-S v1.6.0, 3 runs (124 atoms): 222 to 439 s each on 16 vCPUs (AMD EPYC, Intel Xeon).", "search for a cluster's structures at the lone adatom's depth, on the learned potential PET-OMat-S v1.0.0, 3 runs (124 atoms): 189 to 209 s each on 16 vCPUs (Intel Xeon).", "PBEsol points that relax a cluster, with the search for lower states, in the DFT code, 2 runs (124 atoms): 34 to 38 s each on one H100.", "rev-vdW-DF2 points that relax a cluster, with the search for lower states, in the DFT code, 2 runs (124 atoms): 28 to 35 s each on one H100.", "HSE06+D3(BJ) single point of a cluster on its slab, with the search for lower states, in the DFT code, 2 runs (124 atoms): 71 to 96 s each on one H100.", "r²SCAN+rVV10 single points of a cluster lifted off its slab, with the search for lower states, in the DFT code, 2 runs (4 atoms): 11 to 13 s each on one H100."]}